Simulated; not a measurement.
{"formula": "In3AlSb4", "space_group": "I-42m", "property": "second-order optical susceptibility", "method": {"name": "r²SCAN perturbation theory to third order, for the electrons at low frequency with the ions held, on the structure from r²SCAN+rVV10", "program": "The DFT code, with our own scripts for the figures over directions", "known_error": "The error of these figures isn't known, since our tests against measurement counted no such run."}, "notes": ["The response has local fields but no excitons, and keeps r²SCAN's own gap, which is about 0.6 eV on its k-mesh, though a mesh can miss the band edges.", "A direction in square brackets is a lattice vector's.", "If spin–orbit coupling, which this response leaves out, makes the real gap narrower than r²SCAN's is without it, the electrons' response is probably larger, and if it closes or inverts the gap these values don't hold.", "The remaining notes are on the crystal's structure and ground state.", "Without spin–orbit coupling, a narrow gap in r²SCAN+rVV10 of a compound of Sb, Te, Hg or Tl can be too wide as well as too narrow.", "With spin–orbit coupling a gap in r²SCAN+rVV10 is usually too narrow, so it needn't be nearer the real one than the gap without."], "caution": "Some of these results are doubtful; see the notes after them.", "structure": {"cell": {"a": 6.425, "c": 12.845}, "sites": [["In", "2a", 0, 0, 0], ["In", "4d", 0, 0.5, 0.25], ["Al", "2b", 0, 0, 0.5], ["Sb", "8i", 0.2395, 0.2395, 0.3792]], "relaxed_in": "r²SCAN+rVV10", "starting_structure": "a guess, made by putting other elements into another crystal's structure, and relaxing or resizing it with learned potentials"}, "values": {"powder_d_pm_per_V": null, "largest_d_with_pump_and_harmonic_polarised_alike_pm_per_V": null}, "ground_state": {"method": "r²SCAN+rVV10", "program": "dft", "energy_above_hull_meV_per_atom": 1, "magnetic_order": "none"}, "notes_on_the_results": {"notes": ["This run failed a check, so its figures are only in these notes, as calculated, and aren't given as values. In r²SCAN+rVV10 the least direct gap is only 0.59 eV, under our limit of 0.7 eV, below which a response of third order depends strongly on the gap, and may not be converged.", "d = χ⁽²⁾/2 in pm/V, with x, y and z along a, b and c: d₁₄ = −248, and symmetry gives the rest.", "Kurtz and Perry's root mean square over orientations, as for a powder, is 210 pm/V. With the pump and its harmonic polarised alike, d reaches 286 pm/V, along [221].", "The electrons' refractive index at low frequency is 3.664 for light polarised across c and 3.639 along it. Miller's ratio, the powder's d over the cube of the mean susceptibility of 12.4, is 0.111 pm/V. The run bounds its own numerical error at 0.33 pm/V in an entry of d."]}, "run_times": {"this_property": ["r²SCAN DFPT Raman tensors and χ⁽²⁾ with their ground state (8 atoms, 4×4×4 k-mesh, 7×7×7 k-mesh for the density and further k-points of its own for the field's response): 14 min on 16 vCPUs (AMD EPYC)."]}}